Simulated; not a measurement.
{"material": "amorphous Si₅₁Y₃₅Al₁₄ oxide", "family": "silicate, aluminate and oxynitride glasses", "design": {"Al": 14, "Mg": 0, "Sr": 0, "La": 0, "Y": 35, "Sc": 0, "Ta": 0, "Ti": 0, "nitrogen": 0}, "nominal_atomic_percent": {"Si": 18.51, "Y": 12.7, "Al": 5.08, "O": 63.7}, "method": "One small cell of this glass, which a learned potential quenched from the melt. r²SCAN in the DFT code relaxed the atoms without spin, in a cell whose volume the potential had set, and HSE06 was run on the result. A gap lies between a cell's highest filled and lowest empty levels at Γ, so tail and defect states count. The formation energy is from the elements' crystals and O₂ and N₂ molecules, with no correction. The quench is many orders of magnitude faster than any real melt's, and the glass has no hydrogen or pores, so a deposited film may be denser or lighter. This composition may crystallise or unmix when it is really melted.", "check_against_measurements": "None of these values has been checked against measurements.", "atoms_in_the_cell": {"Al": 4, "O": 51, "Si": 15, "Y": 10}, "shows_crystalline_order": false, "formation_energy_ev_per_atom": -3.253, "r2scan_gap_ev": 4.1, "hse06_gap_ev": 5.145, "relaxation": {"converged": true, "steps": 6, "energy_change_ev": -0.124, "largest_force_left_ev_per_angstrom": 0.036}, "structure_from_the_learned_potential": {"cubic_cell_side_angstrom": 10.281, "positions_angstrom": {"Al": [[7.998, 1.752, 7.924], [2.548, 7.454, 8.618], [9.665, 4.126, 8.694], [9.714, 1.447, 0.337]], "O": [[3.044, 3.422, 2.621], [2.871, 2.29, 4.964], [7.854, 5.514, 5.065], [2.985, 3.307, 9.852], [0.434, 4.771, 9.896], [9.173, 0.313, 1.629], [6.514, 2.729, 8.151], [2.633, 5.914, 1.828], [0.062, 6.386, 5.339], [5.161, 9.973, 2.528], [3.718, 1.286, 1.174], [6.284, 0.862, 5.235], [7.651, 0.099, 8.374], [1.229, 8.608, 8.283], [5.853, 5.417, 7.962], [0.841, 3.662, 4.0], [3.634, 7.812, 7.253], [6.693, 8.241, 9.198], [4.951, 7.005, 1.482], [6.906, 4.179, 2.836], [8.687, 6.991, 7.246], [9.184, 2.377, 9.05], [2.861, 5.117, 4.759], [5.694, 0.221, 10.162], [5.722, 3.817, 5.336], [9.067, 7.438, 0.284], [10.234, 0.079, 9.469], [2.92, 8.278, 2.779], [3.728, 3.656, 7.346], [0.93, 0.659, 6.995], [8.604, 1.596, 6.247], [9.37, 4.398, 6.903], [2.531, 0.691, 9.143], [1.136, 1.938, 0.777], [7.607, 7.187, 2.266], [8.509, 10.009, 4.182], [3.707, 10.026, 5.525], [2.945, 7.882, 10.265], [7.996, 4.778, 9.245], [1.177, 3.427, 7.839], [5.46, 8.011, 5.559], [10.075, 5.951, 2.339], [5.457, 5.88, 3.901], [5.173, 9.936, 7.629], [2.662, 5.71, 8.331], [0.802, 0.341, 3.616], [10.007, 8.383, 2.769], [8.133, 2.226, 3.806], [5.776, 4.458, 0.069], [6.325, 1.968, 1.74], [8.924, 2.9, 1.391]], "Si": [[2.589, 1.785, 0.067], [1.212, 10.273, 8.41], [2.541, 4.075, 8.405], [6.589, 4.793, 4.378], [9.715, 10.008, 3.021], [3.322, 7.368, 1.446], [6.235, 9.732, 8.86], [9.069, 5.856, 6.169], [7.816, 1.052, 4.891], [6.484, 4.234, 8.846], [9.199, 7.235, 1.892], [5.297, 0.757, 1.335], [4.496, 8.953, 6.452], [7.644, 2.757, 2.354], [2.476, 3.651, 4.129]], "Y": [[1.357, 6.668, 3.764], [4.426, 5.67, 6.401], [0.805, 4.139, 1.525], [9.108, 8.49, 8.668], [0.436, 2.509, 5.996], [5.923, 8.035, 3.42], [4.658, 4.705, 1.93], [2.948, 0.239, 3.552], [6.911, 6.51, 0.119], [4.746, 1.985, 6.29]]}}, "structure_relaxed_by_dft": {"cubic_cell_side_angstrom": 10.281, "positions_angstrom": {"Al": [[8.011, 1.765, 7.902], [2.538, 7.465, 8.638], [9.635, 4.146, 8.718], [9.714, 1.451, 0.316]], "O": [[3.091, 3.429, 2.655], [2.902, 2.301, 4.978], [7.833, 5.517, 5.08], [2.957, 3.337, 9.86], [0.389, 4.828, 9.909], [9.157, 0.329, 1.616], [6.517, 2.735, 8.102], [2.606, 5.894, 1.816], [0.05, 6.367, 5.399], [5.136, 10.0, 2.543], [3.722, 1.308, 1.158], [6.31, 0.851, 5.249], [7.651, 0.113, 8.374], [1.224, 8.616, 8.28], [5.884, 5.433, 7.969], [0.889, 3.729, 4.04], [3.631, 7.829, 7.274], [6.702, 8.232, 9.162], [4.929, 6.991, 1.455], [6.927, 4.165, 2.817], [8.681, 6.951, 7.302], [9.198, 2.386, 9.022], [2.917, 5.123, 4.787], [5.682, 0.176, 10.167], [5.744, 3.801, 5.316], [9.063, 7.388, 0.281], [10.23, 0.089, 9.455], [2.944, 8.252, 2.805], [3.77, 3.667, 7.371], [0.971, 0.673, 6.993], [8.628, 1.592, 6.228], [9.32, 4.371, 6.925], [2.522, 0.707, 9.15], [1.133, 1.958, 0.776], [7.588, 7.219, 2.262], [8.538, 10.008, 4.177], [3.693, 10.026, 5.54], [2.915, 7.9, 0.007], [7.97, 4.752, 9.281], [1.197, 3.471, 7.834], [5.417, 7.988, 5.546], [10.025, 5.932, 2.375], [5.468, 5.857, 3.862], [5.179, 9.926, 7.619], [2.683, 5.72, 8.357], [0.819, 0.327, 3.564], [10.011, 8.379, 2.737], [8.144, 2.204, 3.781], [5.726, 4.434, 0.037], [6.344, 1.947, 1.718], [8.919, 2.908, 1.351]], "Si": [[2.582, 1.809, 0.061], [1.208, 0.002, 8.411], [2.57, 4.087, 8.394], [6.598, 4.782, 4.356], [9.72, 10.0, 2.991], [3.293, 7.351, 1.456], [6.244, 9.728, 8.844], [9.04, 5.832, 6.201], [7.834, 1.043, 4.883], [6.476, 4.22, 8.842], [9.183, 7.227, 1.898], [5.29, 0.761, 1.328], [4.489, 8.951, 6.447], [7.658, 2.743, 2.335], [2.51, 3.667, 4.15]], "Y": [[1.329, 6.581, 3.824], [4.447, 5.705, 6.437], [0.797, 4.171, 1.497], [9.119, 8.476, 8.679], [0.448, 2.534, 6.027], [5.874, 8.008, 3.393], [4.644, 4.698, 1.913], [2.947, 0.238, 3.56], [6.9, 6.508, 0.093], [4.779, 2.014, 6.293]]}}, "run_times": ["a learned potential's quench at 7 K/ps in LAMMPS, 4 melts to a run, 4 runs (397 to 402 atoms): 2,849 to 4,472 s each on 4 vCPUs (AMD EPYC, Intel Xeon).", "a learned potential's quench of 6 small cells in LAMMPS (80 atoms): 160 s on 4 vCPUs (Intel Xeon).", "r²SCAN relaxation, 6 runs (77 to 80 atoms): 23 to 63 s each on 16 vCPUs (AMD EPYC, Intel Xeon).", "r²SCAN single point, 6 runs (77 to 80 atoms): 6 to 10 s each on 16 vCPUs (AMD EPYC, Intel Xeon).", "HSE06 single point, 6 runs (77 to 80 atoms): 12 to 24 s each on 16 vCPUs (AMD EPYC, Intel Xeon)."]}